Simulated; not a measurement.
{"formula": "CsPtAtO6", "space_group": "P312", "property": "effective masses", "method": {"name": "r²SCAN without spin–orbit coupling or phonons, as the bare bands' conductivity masses, averaged over each edge's carriers at 300 K", "program": "The DFT code and BoltzTraP2 26.3.1"}, "notes": ["A carrier's mass is the harmonic mean over directions.", "The distance to the next band is the least at one k-point, among the states within 0.1 eV of the edge.", "Spin–orbit coupling on its heavy atoms can change the masses markedly.", "Coordinates of k are in the reciprocal axes of the conventional cell.", "The remaining notes are on the crystal's structure and ground state.", "Nearly all the compounds of At from which the hull is built are copies of like elements' compounds, so a missing competing phase is likelier than usual.", "Spin–orbit coupling, left out unless a result names it, is strong in At. In our r²SCAN tests it raised four astatides' formation energies by 0.2 eV per At atom, lowered KAtF₄'s by as much, and narrowed the astatides' gaps by up to 0.9 eV.", "In our tests on compounds of Rh, Ir, Pd, Pt or Au with oxygen or a halogen, the gap in r²SCAN was typically 30 to 50% narrower than HSE06's, which may itself be too wide.", "With spin–orbit coupling a gap in r²SCAN is usually too narrow, so it needn't be nearer the real one than the gap without."], "caution": "Some of these results are doubtful; see the notes after them.", "structure": {"cell": {"a": 5.346, "c": 6.842}, "sites": [["Cs", "1a", 0, 0, 0], ["Pt", "1d", "1/3", "2/3", 0.5], ["At", "1f", "2/3", "1/3", 0.5], ["O", "6l", 0.0095, 0.3726, 0.661]], "relaxed_in": "r²SCAN", "starting_structure": "a guess, made by putting other elements into another crystal's structure, with its cell estimated from like compounds, by learned potentials and a fit to DFT's volumes"}, "values": {"electron_mass_mₑ": 4.8, "electron_masses_by_direction_mₑ": {"in the ab plane": 6.9, "along c": 2.9}, "electron_density_of_states_mass_mₑ": 4.6, "effective_density_of_conduction_states_at_300_K_per_cm3": 2.5e+20, "conduction_bottom_at": "Γ", "distance_to_the_next_conduction_band_eV": 1.58, "hole_mass_mₑ": 4.6, "hole_masses_by_direction_mₑ": {"in the ab plane": 3.4, "along c": 16}, "hole_density_of_states_mass_mₑ": 11, "effective_density_of_valence_states_at_300_K_per_cm3": 9.4e+20, "valence_top_at": "M", "distance_to_the_next_valence_band_eV": 0.04}, "ground_state": {"method": "r²SCAN", "program": "dft", "energy_above_hull_meV_per_atom": 73, "magnetic_order": "none"}, "notes_on_the_results": {"notes": ["With spin–orbit coupling the conduction bottom is at a point near k = (0.33, 0.33, 0.18), so the electrons' masses may differ from these."], "on_the_method": {"known_error": "We have no test on bands as narrow as its electrons' and holes', whose masses depend strongly on the functional, and whose real carriers often hop as small polarons."}}, "run_times": {"this_property": ["r²SCAN single point with band energies, 2 runs (9 atoms, 81 k-points): 16 s (bands at 32 k-points) and 17 s (bands at 50 k-points) on 4 vCPUs (Intel Xeon).", "r²SCAN single point with band energies, 4 runs (9 atoms, 81 k-points): from 21 s (bands at 246 k-points) to 27 s (bands at 283 k-points) on 16 vCPUs (Intel Xeon), summing to 90 s.", "BoltzTraP2, band interpolation and Boltzmann transport (9 atoms, 4 bands, 571 irreducible k-points): 28 s on 4 vCPUs (AMD EPYC).", "Together these used 28 vCPU-minutes."]}}